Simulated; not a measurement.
{"series": "Single impacts of Ar at 25 eV on Si₀.₅Ge₀.₅(100), along the normal, aimed at a point 0.1 Å from the highest atom", "what_changes": "the surface's ending or coverage, and with it the atoms at the aim", "about": "These values are gathered from the members' own records, and the series may have further members that aren't given here. A pair of members is compared in the methods that have both. The methods disagree on it if two put it in opposite orders, each by more than any stated margin, and it's otherwise too close to tell if one is within that margin. Signs are counted likewise. A percentage is null where the mean size is within the margin. Agreement between methods doesn't show that they're right.", "quantities": [{"quantity": "the share of its energy that the projectile takes away, in %", "methods_and_checks": ["Each value is from one trajectory of a neutral atom into a slab at rest, by Born–Oppenheimer dynamics in VASP in the functional that is named. It hasn't been checked against measurements. The periodic cells are small, which can change what leaves and the damage. Such cells were tested against much larger ones with Ar, on a learned potential. Where either cell lost an atom off its top, both lost as many in about 70%. The counts of broken bonds differed by 28% of their mean. Bonds are judged by distance."], "members": [{"member": "Si₀.₅Ge₀.₅(100)-(2×1), with one Cl on each dimer atom", "note": "In r²SCAN: The Ar is reflected, and keeps 1.55 eV (6.2% of its energy). Nothing else leaves within 498 fs. Once relaxed, atoms of the slab that have moved by over 1 Å: 1 Ge, 1 Si and 3 Cl (the deepest began 4.1 Å beneath the host's top). The furthest move is 3.97 Å. Bonds between its remaining atoms that are broken: 2 Ge–Si, 2 Ge–Ge and 2 Ge–Cl. New ones: 3 Ge–Ge, 3 Ge–Si and 2 Si–Cl (2.08 to 2.86 Å). Its own record lists a doubt.", "r²SCAN": 6.2}, {"member": "bare Si₀.₅Ge₀.₅(100), with buckled dimers (p(2×2))", "note": "In r²SCAN: The Ar is reflected, and keeps 1.83 eV (7.3% of its energy). Nothing else leaves within 518 fs. Once relaxed, atoms of the slab that have moved by over 1 Å: 3 Ge and 2 Si (the deepest began 5.8 Å beneath the host's top), of which 1 took a like atom's place. The furthest move is 4.65 Å. Bonds between its remaining atoms that are broken: 5 Ge–Si, 3 Ge–Ge and 1 Si–Si. New ones: 7 Ge–Ge, 6 Ge–Si and 2 Si–Si (2.36 to 2.84 Å). Its own record lists a doubt.", "r²SCAN": 7.3}]}, {"quantity": "the projectile's greatest depth beneath the top layer of Si and Ge atoms, in Å", "methods_and_checks": ["Each value is from one trajectory of a neutral atom into a slab at rest, by Born–Oppenheimer dynamics in VASP in the functional that is named. It hasn't been checked against measurements. That layer's height is the one above which the slab at rest has about one such atom per 30 Å²."], "members": [{"member": "Si₀.₅Ge₀.₅(100)-(2×1), with one Cl on each dimer atom", "note": "Its highest Si, which is bonded to 3 Ge and 1 Cl, lies 0.0 Å above that layer, and its highest atom of any kind 2.1 Å. Its own record lists a doubt.", "r²SCAN": -3.22}, {"member": "bare Si₀.₅Ge₀.₅(100), with buckled dimers (p(2×2))", "note": "Its highest Ge, which is bonded to 2 Ge and 1 Si, lies 0.9 Å above that layer, and its highest atom of any kind 0.9 Å. Its own record lists a doubt."}]}, {"quantity": "the greatest kinetic energy of any of the slab's atoms, in eV", "methods_and_checks": ["Each value is from one trajectory of a neutral atom into a slab at rest, by Born–Oppenheimer dynamics in VASP in the functional that is named. It hasn't been checked against measurements."], "members": [{"member": "Si₀.₅Ge₀.₅(100)-(2×1), with one Cl on each dimer atom", "note": "Its own record lists a doubt.", "r²SCAN": 14.29}, {"member": "bare Si₀.₅Ge₀.₅(100), with buckled dimers (p(2×2))", "note": "Its own record lists a doubt.", "r²SCAN": 20.69}]}, {"quantity": "the potential energy at the step with the greatest force on the projectile, in eV", "methods_and_checks": ["Single points in VASP on structures from one r²SCAN trajectory for each member, counted from the slab at rest and the projectile far away. All the methods share those structures, and what an impact leaves is partly chance, so their agreement doesn't make a jump between members a trend. No such energy has been checked against a measurement."], "members": [{"member": "Si₀.₅Ge₀.₅(100)-(2×1), with one Cl on each dimer atom", "note": "Its own record lists a doubt.", "r²SCAN": 14.07, "r²SCAN+rVV10": 13.96, "PBEsol": 13.26, "RPBE": 14.2}, {"member": "bare Si₀.₅Ge₀.₅(100), with buckled dimers (p(2×2))", "note": "Its own record lists a doubt.", "r²SCAN": 15.81, "r²SCAN+rVV10": 15.67, "PBEsol": 15.12, "RPBE": 16.24}], "agreement": {"margin": 0.2, "all methods": {"on_each_member's_sign": {"agree": 2, "disagree": 0}, "on_each_pair's_order": {"agree": 1, "disagree": 0}}, "r²SCAN+rVV10 against r²SCAN": {"on_each_member's_sign": {"agree": 2, "disagree": 0}, "on_each_pair's_order": {"agree": 1, "disagree": 0}, "mean_difference": -0.125, "mean_absolute_difference_as_percent_of_the_mean_size": 0.8, "mean_absolute_difference_in_changes_between_members_as_percent_of_their_mean_size": 1.7}, "PBEsol against r²SCAN": {"on_each_member's_sign": {"agree": 2, "disagree": 0}, "on_each_pair's_order": {"agree": 1, "disagree": 0}, "mean_difference": -0.75, "mean_absolute_difference_as_percent_of_the_mean_size": 5.0, "mean_absolute_difference_in_changes_between_members_as_percent_of_their_mean_size": 6.9}, "RPBE against r²SCAN": {"on_each_member's_sign": {"agree": 2, "disagree": 0}, "on_each_pair's_order": {"agree": 1, "disagree": 0}, "mean_difference": 0.28, "mean_absolute_difference_as_percent_of_the_mean_size": 1.9, "mean_absolute_difference_in_changes_between_members_as_percent_of_their_mean_size": 17.2}}}, {"quantity": "the lasting energy of the relaxed slab and of all that left it, in eV", "methods_and_checks": ["Single points in VASP on structures from one r²SCAN trajectory for each member, counted from the slab at rest and the projectile far away. All the methods share those structures, and what an impact leaves is partly chance, so their agreement doesn't make a jump between members a trend. No such energy has been checked against a measurement. The periodic cells are small, which can change what leaves and the damage. Such cells were tested against much larger ones with Ar, on a learned potential. Where either cell lost an atom off its top, both lost as many in about 70%. The counts of broken bonds differed by 28% of their mean. Bonds are judged by distance."], "members": [{"member": "Si₀.₅Ge₀.₅(100)-(2×1), with one Cl on each dimer atom", "note": "One k-point couples the damage to its periodic images, so each method's value includes +0.62 eV, by which a shifted 2×2 mesh changes r²SCAN's on the same structures. Its own record lists a doubt.", "r²SCAN": 6.99, "r²SCAN+rVV10": 6.82, "PBEsol": 5.58, "RPBE": 6.34}, {"member": "bare Si₀.₅Ge₀.₅(100), with buckled dimers (p(2×2))", "note": "One k-point couples the damage to its periodic images, so each method's value includes +0.33 eV, by which a shifted 2×2 mesh changes r²SCAN's on the same structures. Its own record lists a doubt.", "r²SCAN": 3.47, "r²SCAN+rVV10": 3.4, "PBEsol": 2.88, "RPBE": 3.05}], "agreement": {"margin": 0.3, "all methods": {"on_each_member's_sign": {"agree": 2, "disagree": 0}, "on_each_pair's_order": {"agree": 1, "disagree": 0}}, "r²SCAN+rVV10 against r²SCAN": {"on_each_member's_sign": {"agree": 2, "disagree": 0}, "on_each_pair's_order": {"agree": 1, "disagree": 0}, "mean_difference": -0.12, "mean_absolute_difference_as_percent_of_the_mean_size": 2.3, "mean_absolute_difference_in_changes_between_members_as_percent_of_their_mean_size": 2.8}, "PBEsol against r²SCAN": {"on_each_member's_sign": {"agree": 2, "disagree": 0}, "on_each_pair's_order": {"agree": 1, "disagree": 0}, "mean_difference": -1.0, "mean_absolute_difference_as_percent_of_the_mean_size": 19.1, "mean_absolute_difference_in_changes_between_members_as_percent_of_their_mean_size": 23.3}, "RPBE against r²SCAN": {"on_each_member's_sign": {"agree": 2, "disagree": 0}, "on_each_pair's_order": {"agree": 1, "disagree": 0}, "mean_difference": -0.535, "mean_absolute_difference_as_percent_of_the_mean_size": 10.2, "mean_absolute_difference_in_changes_between_members_as_percent_of_their_mean_size": 6.5}}}]}